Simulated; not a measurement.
{"material": "amorphous Ge₃₀Sb₉Se₃₁.₇Te₂₉.₃", "family": "chalcogenide glasses", "design": {"Ge": 30, "As": 0, "Sb": 9, "Si": 0, "Ga": 0, "chalcogens": {"Se": 52, "Te": 48}}, "nominal_atomic_percent": {"Ge": 30, "Sb": 9, "Se": 31.72, "Te": 29.28}, "method": "One small cell of this glass, which a learned potential quenched from the melt. r²SCAN-D3 in the DFT code relaxed the atoms without spin, in a cell whose volume the potential had set, and HSE06 was run on the result. A gap lies between a cell's highest filled and lowest empty levels at Γ. The gap without tail states leaves about four orbitals per hundred atoms out of each band. The formation energy is from the elements' crystals, with no correction. The quench is many orders of magnitude faster than any real melt's, and the glass has no hydrogen or pores, so a deposited film may be denser or lighter. This composition may crystallise or unmix when it is really melted. In tests r²SCAN-D3 lowered the potential's resting cells by 20 to 75 meV/atom, so the potential's structures are approximate.", "check_against_measurements": "None of these values has been checked against measurements.", "atoms_in_the_cell": {"Ge": 24, "Sb": 6, "Se": 25, "Te": 23}, "shows_crystalline_order": false, "formation_energy_ev_per_atom": -0.086, "r2scan_gap_ev": 0.712, "r2scan_gap_without_tail_states_ev": 1.289, "hse06_gap_ev": 1.08, "hse06_gap_without_tail_states_ev": 1.692, "relaxation": {"converged": true, "steps": 14, "energy_change_ev": -1.38, "largest_force_left_ev_per_angstrom": 0.039}, "structure_from_the_learned_potential": {"cubic_cell_side_angstrom": 13.553, "positions_angstrom": {"Ge": [[10.848, 5.427, 6.298], [1.502, 0.437, 4.862], [4.661, 6.409, 2.857], [13.262, 10.843, 6.627], [4.346, 3.682, 8.248], [9.976, 6.719, 2.843], [4.743, 2.511, 5.052], [5.596, 10.033, 4.197], [12.008, 6.824, 1.459], [2.624, 3.043, 2.068], [5.439, 6.521, 9.967], [9.204, 12.48, 13.279], [1.97, 6.595, 1.016], [11.287, 7.855, 6.012], [3.384, 8.99, 11.91], [10.437, 13.14, 7.258], [10.573, 4.065, 9.973], [7.354, 13.15, 5.318], [3.11, 11.999, 11.086], [10.778, 1.505, 10.246], [11.637, 6.181, 12.573], [13.098, 9.794, 12.882], [1.136, 1.418, 11.981], [9.359, 9.259, 0.774]], "Sb": [[4.442, 2.322, 11.991], [5.697, 10.548, 7.888], [4.766, 6.963, 6.321], [9.101, 1.014, 2.382], [8.855, 12.132, 9.221], [13.107, 13.282, 1.359]], "Se": [[7.651, 10.713, 13.258], [9.813, 8.6, 4.314], [5.949, 4.227, 6.246], [3.421, 10.984, 13.213], [3.397, 4.771, 0.435], [7.557, 10.796, 5.88], [6.444, 7.659, 4.302], [2.634, 1.019, 0.304], [0.275, 5.63, 2.401], [3.292, 8.304, 1.995], [8.288, 1.092, 13.457], [12.693, 9.123, 1.662], [12.082, 0.964, 8.265], [7.023, 13.131, 2.988], [9.134, 1.072, 5.873], [8.4, 1.078, 9.735], [11.391, 11.789, 5.524], [2.992, 6.061, 4.638], [8.228, 7.113, 1.254], [10.561, 12.324, 1.805], [3.933, 9.612, 6.126], [2.311, 2.957, 10.622], [5.032, 2.668, 2.742], [0.89, 12.85, 10.885], [3.14, 9.999, 9.725]], "Te": [[10.873, 12.265, 11.265], [6.346, 4.032, 10.179], [6.986, 8.004, 8.387], [13.147, 4.564, 7.101], [5.078, 13.543, 10.435], [9.94, 4.44, 4.066], [10.7, 8.62, 11.963], [5.205, 0.368, 6.519], [12.786, 5.428, 9.722], [1.596, 12.546, 7.045], [3.3, 12.832, 3.349], [9.016, 4.827, 8.033], [10.396, 8.983, 8.253], [12.385, 2.246, 12.758], [9.418, 4.808, 12.167], [2.243, 2.817, 5.711], [1.157, 7.531, 12.219], [12.778, 10.063, 9.068], [5.525, 7.597, 12.318], [0.197, 8.554, 5.491], [3.099, 6.138, 8.796], [12.889, 1.344, 3.624], [1.11, 11.266, 2.786]]}}, "structure_relaxed_by_dft": {"cubic_cell_side_angstrom": 13.553, "positions_angstrom": {"Ge": [[10.752, 5.575, 6.067], [1.623, 0.414, 4.904], [4.813, 6.286, 2.549], [13.242, 10.736, 6.682], [4.27, 3.422, 8.116], [9.953, 6.89, 2.661], [4.688, 2.558, 4.948], [5.792, 9.97, 4.284], [11.973, 6.954, 1.226], [2.539, 3.145, 2.228], [5.347, 6.4, 9.862], [9.339, 12.463, 0.005], [1.897, 6.59, 0.891], [11.127, 8.024, 5.889], [3.307, 8.915, 11.914], [10.518, 13.04, 7.678], [10.421, 4.409, 9.826], [7.348, 13.14, 5.651], [3.108, 12.074, 11.173], [10.843, 2.023, 10.187], [11.725, 6.239, 12.378], [13.038, 9.78, 12.548], [1.042, 1.505, 11.998], [9.363, 9.293, 0.683]], "Sb": [[4.546, 2.4, 11.931], [5.546, 10.368, 7.952], [4.702, 6.832, 6.047], [9.46, 0.802, 2.798], [9.049, 12.104, 9.76], [13.376, 13.15, 1.317]], "Se": [[7.632, 10.851, 13.327], [9.867, 8.862, 4.037], [5.888, 4.211, 6.219], [3.328, 10.878, 13.226], [3.349, 4.747, 0.491], [7.606, 10.794, 6.16], [6.52, 7.606, 4.285], [2.186, 0.97, 0.492], [0.166, 5.695, 2.269], [3.36, 8.268, 1.691], [8.658, 1.158, 0.323], [12.781, 9.203, 1.384], [12.185, 0.951, 8.542], [7.157, 13.29, 3.311], [9.092, 0.989, 6.444], [8.619, 1.046, 10.356], [11.281, 11.775, 5.819], [3.003, 5.964, 4.318], [8.15, 7.134, 1.126], [10.565, 12.052, 2.084], [3.934, 9.696, 6.049], [2.332, 3.11, 10.79], [4.997, 2.633, 2.638], [0.921, 12.96, 10.849], [3.019, 10.086, 9.756]], "Te": [[11.137, 12.194, 11.657], [6.313, 3.913, 10.117], [6.958, 7.859, 8.287], [12.965, 4.513, 6.822], [5.09, 0.032, 10.414], [9.827, 4.582, 3.858], [10.668, 8.613, 11.824], [5.105, 0.476, 6.595], [12.814, 5.407, 9.495], [1.416, 12.6, 7.095], [3.347, 12.843, 3.314], [8.919, 4.814, 7.778], [10.43, 8.775, 8.341], [12.209, 2.387, 12.493], [9.308, 5.118, 12.065], [2.214, 2.874, 5.664], [1.132, 7.364, 12.02], [12.864, 9.837, 9.103], [5.456, 7.481, 12.201], [0.095, 8.509, 5.409], [3.07, 5.921, 8.724], [13.069, 1.237, 3.57], [1.252, 11.161, 2.753]]}}, "run_times": ["a learned potential's quench at 0.5 K/ps in LAMMPS, 4 melts to a run, 4 runs (400 atoms): 5,819 to 9,123 s each on 4 vCPUs (AMD EPYC).", "a learned potential's quench of 6 small cells in LAMMPS (83 atoms): 217 s on 4 vCPUs (AMD EPYC).", "r²SCAN-D3 relaxation, 6 runs (77 to 83 atoms): 129 to 403 s each on 16 vCPUs (AMD EPYC, Intel Xeon).", "r²SCAN-D3 single point, 6 runs (77 to 83 atoms): 10 to 34 s each on 16 vCPUs (AMD EPYC, Intel Xeon).", "HSE06 single point, 6 runs (77 to 83 atoms): 33 to 64 s each on 16 vCPUs (AMD EPYC, Intel Xeon)."]}